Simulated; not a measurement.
{"formula": "Mn4GeAs3", "space_group": "Pmm2", "property": "orbital make-up of the electronic states", "method": {"name": "r²SCAN, with Löwdin's projections of the states", "program": "our DFT code", "known_error": "In our tests on 61 crystals, our DFT code and VASP agreed within 0.05 eV on a centre and 1 point on a share nine times in ten, but another choice of orbitals often changes a share by 10 to 60% of itself, and typically moves a centre by 0.1 eV, or by 0.3 for an early metal's d and 0.7 for a metal's p."}, "notes": ["Our DFT code projects the states on free atoms' orbitals, made orthogonal by Löwdin's method, and our own script averages over energy, so counts and shares are approximate.", "A shell's centre is the mean energy of the middle 80% of its filled states, over all its element's atoms, and its marks are the means around their 10% and 90% points. Its count includes its share of the bonds, so a formally empty shell has one too.", "Energies are from the Fermi level, and states are counted down to −12 eV, or −17 for Ge 4s, Ge 4p, As 4s and As 4p. A shell may have gaps between its marks, so its centre is a mean and needn't be a level. Weight in a distant band can pull a mark far out, and the centre too.", "Densities of states are of both spins, and are converged to about 5%, except beside narrow peaks and in dips. Those at the Fermi level are averaged over about 0.1 eV, so beside a steep edge they take in its tail.", "The rest of the states lies in shells that aren't named, such as most elements' outer s, or in no orbital, as between the atoms. Most metals' empty p shells aren't projected on, so their neighbours' counts and shares take in part of that weight.", "The remaining notes are on the crystal's structure and ground state.", "r²SCAN can give a metal moments that are too large, or that the real one lacks, and can choose the wrong order.", "r²SCAN's large moments on Mn made several metals' volumes over 5% too large in our tests."], "structure": {"cell": {"a": 3.723, "b": 5.7, "c": 6.435}, "sites": [["Mn", "2g", 0, 0.2502, 0], ["Mn", "2h", 0.5, 0.2479, 0.5007], ["Ge", "1a", 0, 0, 0.3335], ["As", "1b", 0, 0.5, 0.6641], ["As", "1c", 0.5, 0, 0.8345], ["As", "1d", 0.5, 0.5, 0.1695]], "relaxed_in": "r²SCAN", "starting_structure": "a guess, made by putting other elements into another crystal's structure, and relaxing or resizing it with learned potentials"}, "values": {"filled_shells": {"Mn 3d": {"electrons_per_atom": 5.6, "centre_eV": -3.3, "lower_mark_eV": -4.9, "upper_mark_eV": -1.5}, "Ge 4s": {"electrons_per_atom": 1.6, "centre_eV": -8.84, "lower_mark_eV": -9.8, "upper_mark_eV": -4.1}, "Ge 4p": {"electrons_per_atom": 3.2, "centre_eV": -3.01, "lower_mark_eV": -5.9, "upper_mark_eV": -1.1}, "As 4s": {"electrons_per_atom": 1.8, "centre_eV": -11.54, "lower_mark_eV": -12.6, "upper_mark_eV": -7.0}, "As 4p": {"electrons_per_atom": 3.9, "centre_eV": -3.69, "lower_mark_eV": -5.8, "upper_mark_eV": -1.3}}, "states_at_the_fermi_level_per_eV_per_atom": 0.4, "mean_states_per_eV_per_atom_in_ranges_from_the_fermi_level": {"−1.5 to 0 eV": 0.37, "−0.3 to 0 eV": 0.39, "0 to 0.3 eV": 0.44, "0 to 1.5 eV": 0.65}, "shares_at_the_fermi_level_percent": {"Mn 3d": 54, "As 4p": 27, "Ge 4p": 8, "As 4s": 3, "Ge 4s": 2, "the rest": 7}, "states_at_the_fermi_level_per_eV_per_atom_of_its_element": {"Mn 3d": 0.43, "Ge 4s": 0.062, "Ge 4p": 0.26, "As 4s": 0.03, "As 4p": 0.29}}, "ground_state": {"method": "r²SCAN", "program": "our DFT code", "energy_above_hull_meV_per_atom": 12, "magnetic_order": "ferromagnetic"}, "notes_on_the_results": {"notes": ["Within 1.5 eV of the Fermi level the density of states, per eV and atom and averaged over about 0.1 eV, is highest (1.23) at the upper end of that range. Within 1.5 eV of the Fermi level it is lowest (0.28) at −0.50 eV."]}, "run_times": {"this_property": ["Our DFT code, r²SCAN single point with density of states (8 atoms, 360 k-points, 2,160-point k-mesh for the density of states, spin-polarised): 1.7 min on 16 vCPUs (AMD EPYC)."]}}